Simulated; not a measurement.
{"formula": "Dy3O4Br", "space_group": "Cmcm", "property": "effective masses", "method": {"name": "r²SCAN without spin–orbit coupling or phonons, as the bare bands' conductivity masses, averaged over each edge's carriers at 300 K", "program": "Our DFT code and BoltzTraP2 26.3.1", "known_error": "We have no test with 4f electrons in the core, and in our tests against HSE06 with spin–orbit coupling, r²SCAN's mean masses were 8% off for the electrons of 12 semiconductors and 13% off for the holes of nine, which were mostly too light."}, "notes": ["A carrier's mass is the harmonic mean over directions.", "The distance to the next band is the least at one k-point, among the states within 0.1 eV of the edge.", "Real 4f levels, which are left out, can lie within the gap, and then take the place of a band edge.", "The remaining notes are on the crystal's structure and ground state.", "Dy is calculated as trivalent, with its 4f electrons held in the core, so their moment and levels are left out. Its PAW file is pslibrary's, regenerated with an added f projector that was set by agreement with VASP.", "The gap in r²SCAN is usually too narrow, but the 4f levels that are left out, above all Pr's and Tb's, can really lie inside a wide gap, and make the real one narrower still."], "structure": {"cell": {"a": 4.05, "b": 11.714, "c": 11.608}, "sites": [["Dy", "4c", 0, 0.3811, 0.25], ["Dy", "8f", 0, 0.3147, 0.6031], ["O", "4c", 0, 0.5659, 0.25], ["O", "4c", 0, 0.8075, 0.25], ["O", "8f", 0, 0.2699, 0.0899], ["Br", "4a", 0, 0, 0]], "relaxed_in": "r²SCAN", "starting_structure": "a guess, made by putting other elements into another crystal's structure, and relaxing or resizing it with learned potentials"}, "values": {"electron_mass_mₑ": 0.43, "electron_masses_by_direction_mₑ": {"along a": 0.33, "along c": 0.45, "along b": 0.56}, "electron_density_of_states_mass_mₑ": 0.42, "effective_density_of_conduction_states_at_300_K_per_cm3": 6.9e+18, "conduction_bottom_at": "Γ", "distance_to_the_next_conduction_band_eV": 0.61, "hole_mass_mₑ": 2.4, "hole_masses_by_direction_mₑ": {"along a": 1.5, "along b": 2.2, "along c": 8.3}, "hole_density_of_states_mass_mₑ": 2.5, "effective_density_of_valence_states_at_300_K_per_cm3": 9.7e+19, "valence_top_at": "Γ", "distance_to_the_next_valence_band_eV": 0.0}, "ground_state": {"method": "r²SCAN", "program": "our DFT code", "energy_above_hull_meV_per_atom": 0, "magnetic_order_without_4f_moments": "none"}, "run_times": {"this_property": ["Our DFT code, r²SCAN single point with band energies, 2 runs (16 atoms, 40 k-points): 30 s (bands at 33 k-points) and 32 s (bands at 40 k-points) on 4 vCPUs (Intel Xeon).", "Our DFT code, r²SCAN single point with band energies, 4 runs (16 atoms, 40 k-points): from 14 s (bands at 121 k-points) to 26 s (bands at 320 k-points) on 16 vCPUs (Intel Xeon), summing to 76 s.", "BoltzTraP2, band interpolation and Boltzmann transport (16 atoms, 8 bands, 352 irreducible k-points): 16 s on 4 vCPUs (AMD EPYC).", "Together these used 25 vCPU-minutes."]}}